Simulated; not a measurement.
{"property": "how strain changes a point defect's energies", "host": "α-Al2O3", "formula": "Al2O3", "defect": "Hf on a site of Al paired with Y on a site of Al", "symbol": "Hf_Al–Y_Al", "method": "Plane-wave PAW DFT, in a supercell of 190 sites with one k-point away from Γ, Gaussian smearing of 0.01 eV and no symmetry, at 0 K and without vibrations, dispersion or spin–orbit coupling. Each charge starts from its own lowest site, structure and spin, which a search of many sites, rebonded shapes and random moves had found in r²SCAN and HSE06, without strain and with an older build. HSE06 relaxed the atoms to 0.005 eV/Å without strain, and to 0.01 at each strain of the series. DD-r²SCAN and r²SCAN each moved the atoms again, without strain. Each method has its own lattice and elastic constants, and its cutoff's middle is 510 eV in HSE06, 570 eV in DD-r²SCAN and 570 eV in r²SCAN. DD-r²SCAN is a dielectric-dependent global hybrid on r²SCAN, whose 32.2% of exact exchange is the inverse of r²SCAN's optical permittivity. G₀W₀ gives only the slope of the host's gap, on r²SCAN's orbitals and lattice and among 4×4×4 k-points. Each relaxed cell was searched for lower electronic states, with an open shell's net spin held. A strained one starts from the unstrained structure and magnetic order, so another form may come lower under strain. Dipoles come from the stress less the perfect supercell's, averaged over the defect's own symmetry. Charged formation energies have Kumagai and Oba's correction, with r²SCAN's static permittivity and its slope in the strain. Their dipoles take the band edge's own slope, in place of the program's estimated offset.", "known_error": "Against measurements, and as a share of their mean size, HSE06 missed the volumes of 12 dopants in Si, Ge, GaAs and diamond by 20% on average, the pressure shifts of 16 levels in Si, Ge, GaAs and InP by 19%, and the traceless dipoles of 6 defects in Si and diamond by 26%, with every clear sign right. Most of those levels' shifts are largely the band's own. No other host was checked, and so no oxide or nitride.", "definitions": "Strain and stress are positive in tension. The conventional cell's a lies along x and its b in the plane of x and y, and tensors are listed as xx, yy, zz, yz, xz and xy. The elastic dipole is minus the formation energy's slope in the strain, with the atoms' chemical potentials fixed. The relaxation volume is that energy's slope in the pressure, where 1 Å³ is 6.24 meV/GPa. It's the crystal's change of volume at a fixed number of sites. An atom's listed neighbours are only its nearest, and may leave out bonds that are over about a tenth longer. A charged defect's values depend on where its electrons go, and have the Fermi level tied to the valence band's top unless they name the conduction band. Where a strain splits either edge, dipoles and slopes take its mean, while the series takes the highest valence state and the lowest conduction one. Under biaxial strain the crystal is a film on the named plane with a free face, and under uniaxial stress a bar along the named direction with free sides, both by linear elasticity. Slopes are for the printed orientation under each equivalent plane or direction. The series takes at each sign the one that lowers the energy most, as if the defect could turn. Each charge is oriented and turned by itself, so the difference of two charges' printed slopes needn't be a level's. The values hold only for the printed form and its copies under the host's symmetry. Any form on an unlike site or along an unlike bond wasn't strained, though it can lie close in energy and have slopes of the other sign.", "notes": ["By the search it can also take the charge -3 and -2, at which it wasn't strained.", "All the methods share a supercell and k-point that needn't have the host's symmetry. Where an unpaired electron has nearly equal orbitals to choose from, that can pick one or turn the dipole."], "host_crystal": {"space_group": "R-3c", "a_b_c_Å": {"HSE06": [4.753, 4.753, 12.98], "DD-r²SCAN": [4.719, 4.719, 12.89], "r²SCAN": [4.759, 4.759, 12.996]}, "volume_per_atom_Å3": {"HSE06": 8.46, "DD-r²SCAN": 8.29, "r²SCAN": 8.5}, "bulk_modulus_GPa": {"HSE06": 258, "DD-r²SCAN": 277, "r²SCAN": 255}, "elastic_constants_in_HSE06_GPa": {"C11": 500, "C12": 166, "C13": 121, "C14": 21, "C24": -21, "C33": 503, "C44": 150, "C56": 21, "C66": 167}, "band_gap_eV": {"HSE06": 8.17, "DD-r²SCAN": 10.51, "r²SCAN": 7.15}, "gap_under_pressure_meV_per_GPa": {"HSE06": 51.3, "DD-r²SCAN": 50.2, "r²SCAN": 49.6, "G₀W₀": 56.8}, "dipole_to_add_per_unit_charge_for_the_conduction_band_in_HSE06_eV": [17.6, 17.6, 5.3, 0.0, 0.0, 0.0]}, "states": [{"charge": 1, "net_spin_μB": 0, "structure_in_HSE06": {"point_group_within_0.1_Å": "3", "in_words": "One Y has 3 O at 2.04 Å and 3 O at 2.35 Å, and lies 0.43 Å from a site of Al, which in the perfect crystal has 6 neighbours at a mean 1.91 Å. One Hf has 6 O at 1.99 to 2.09 Å, and lies on a site of Al, which in the perfect crystal has 6 neighbours at a mean 1.91 Å. The host's other largest moves are O by 0.35 Å, O by 0.35 Å and O by 0.35 Å.", "nearest_atoms_Å": ["Y 0.00 0.00 -1.56", "Hf 0.00 0.00 1.56", "O -0.80 1.61 2.40", "O -0.99 -1.50 2.40", "O 1.80 -0.11 2.40", "O 2.00 0.11 -1.99", "O -0.90 -1.78 -1.99", "O -1.09 1.67 -1.99", "O 0.80 -1.36 0.19", "O -1.58 -0.01 0.19", "O 0.78 1.37 0.19"]}, "Bader_charges_and_volumes_in_HSE06": "Y +2.20 e and 10.8 Å³; Hf +2.74 e and 9.2 Å³; the perfect host's Al +2.59 e and 3.1 Å³; the perfect host's O -1.72 e and 12.0 Å³", "elastic_dipole_eV": {"HSE06": [39.8, 39.8, 32.2, 0.0, 0.0, 0.0], "DD-r²SCAN": [43.0, 43.0, 33.4, 0.0, 0.0, 0.0], "r²SCAN": [39.8, 39.8, 31.7, 0.0, 0.0, 0.0]}, "relaxation_volume_Å3": {"HSE06": 23.1, "DD-r²SCAN": 22.9, "r²SCAN": 23.1}, "relaxation_volume_with_the_Fermi_level_at_the_conduction_band_Å3": {"HSE06": 31.3, "DD-r²SCAN": 31.0, "r²SCAN": 31.1}, "slopes_of_the_formation_energy": {"meV_per_%_of_biaxial_strain": {"(0 0 1)": {"HSE06": -641, "DD-r²SCAN": -699, "r²SCAN": -646}}, "meV_per_%_of_strain_under_uniaxial_stress": {"[1 0 0], [0 1 0], [1 1 0]": {"HSE06": -225, "DD-r²SCAN": -247, "r²SCAN": -228}}}}, {"charge": 0, "net_spin_μB": 1, "structure_in_HSE06": {"point_group_within_0.04_Å": "3", "in_words": "One Y has 3 O at 2.08 Å, 3 O at 2.28 Å, 1 Hf at 2.83 Å and 3 Al at 2.93 Å, and lies 0.17 Å from a site of Al, which in the perfect crystal has 6 neighbours at a mean 1.91 Å. One Hf has 6 O at 2.04 to 2.14 Å, 1 Y at 2.83 Å and 3 Al at 2.90 Å, and lies on a site of Al, which in the perfect crystal has 6 neighbours at a mean 1.91 Å. The host's other largest moves are O by 0.31 Å, O by 0.31 Å and O by 0.31 Å. The largest moments, in μB, are 0.53 on Hf and 0.17 on Y.", "nearest_atoms_Å": ["Y 0.00 0.00 -1.41", "Hf 0.00 0.00 1.41", "O 1.84 -0.13 2.27", "O -0.81 1.66 2.27", "O -1.03 -1.53 2.27", "O 1.95 0.13 -2.13", "O -0.87 -1.75 -2.13", "O -1.08 1.63 -2.13", "O 0.83 -1.48 0.11", "O -1.70 0.01 0.11", "O 0.86 1.46 0.11", "Al 0.01 2.86 0.93", "Al 2.47 -1.44 0.93", "Al -2.48 -1.42 0.93", "Al -2.47 1.44 -0.77", "Al -0.01 -2.86 -0.77", "Al 2.48 1.42 -0.77"]}, "Bader_charges_and_volumes_in_HSE06": "Y +2.08 e and 11.1 Å³; Hf +2.30 e and 10.6 Å³", "elastic_dipole_eV": {"HSE06": [46.6, 46.6, 29.2, 0.0, 0.0, 0.0], "DD-r²SCAN": [50.2, 50.2, 30.8, 0.0, 0.0, 0.0], "r²SCAN": [46.5, 46.5, 28.6, 0.0, 0.0, 0.0]}, "relaxation_volume_Å3": {"HSE06": 25.1, "DD-r²SCAN": 25.1, "r²SCAN": 25.2}, "slopes_of_the_formation_energy": {"meV_per_%_of_biaxial_strain": {"(0 0 1)": {"HSE06": -791, "DD-r²SCAN": -856, "r²SCAN": -796}}, "meV_per_%_of_strain_under_uniaxial_stress": {"[1 0 0], [0 1 0], [1 1 0]": {"HSE06": -277, "DD-r²SCAN": -302, "r²SCAN": -281}}}}, {"charge": -1, "net_spin_μB": 0, "structure_in_HSE06": {"point_group_within_0.1_Å": "1", "in_words": "One Hf has 5 O at 1.96 to 2.12 Å, 1 O at 2.29 Å and 2 Al at 2.66 to 2.79 Å, and lies 0.19 Å from a site of Al, which in the perfect crystal has 6 neighbours at a mean 1.91 Å. One Y has 3 O at 2.08 to 2.09 Å, 3 O at 2.29 to 2.35 Å and 5 Al at 2.93 to 2.98 Å, and lies 0.36 Å from a site of Al, which in the perfect crystal has 6 neighbours at a mean 1.91 Å. The host's other largest moves are O by 0.63 Å, O by 0.46 Å and O by 0.45 Å.", "nearest_atoms_Å": ["Y 0.03 -1.27 -0.91", "Hf -0.03 1.27 0.91", "O -0.69 0.12 2.35", "O 1.15 0.45 -0.54", "O -1.99 -1.56 -0.50", "O -0.75 3.04 1.75", "O 1.15 -2.95 -0.38", "O 1.89 1.27 1.80", "O -1.44 1.58 -0.63", "O 0.80 2.83 -0.54", "O -0.65 0.04 -2.67", "O -0.73 -2.63 -2.66", "O 1.60 -1.36 -2.65", "Al -2.30 0.02 0.30", "Al 0.08 1.55 -1.86", "Al 0.08 -1.32 -3.86", "Al -2.37 -2.75 -1.82", "Al 2.48 -2.72 -1.77"]}, "Bader_charges_and_volumes_in_HSE06": "Hf +1.75 e and 12.6 Å³; Y +2.03 e and 11.2 Å³", "elastic_dipole_eV": {"HSE06": [45.9, 53.9, 39.7, -7.1, 3.3, -1.5], "DD-r²SCAN": [49.2, 56.7, 42.1, -7.5, 3.4, -1.8], "r²SCAN": [45.8, 53.2, 38.8, -7.2, 3.2, -1.7]}, "relaxation_volume_Å3": {"HSE06": 28.8, "DD-r²SCAN": 28.4, "r²SCAN": 28.7}, "relaxation_volume_with_the_Fermi_level_at_the_conduction_band_Å3": {"HSE06": 20.6, "DD-r²SCAN": 20.4, "r²SCAN": 20.7}, "slopes_of_the_formation_energy": {"meV_per_%_of_biaxial_strain": {"(0 0 1)": {"HSE06": -806, "DD-r²SCAN": -856, "r²SCAN": -807}}, "meV_per_%_of_strain_under_uniaxial_stress": {"[1 0 0]": {"HSE06": -243, "DD-r²SCAN": -267, "r²SCAN": -250}, "[0 1 0]": {"HSE06": -324, "DD-r²SCAN": -346, "r²SCAN": -326}, "[1 1 0]": {"HSE06": -280, "DD-r²SCAN": -294, "r²SCAN": -278}}}}], "levels": [{"transition": "(+1/0)", "above_the_valence_band_eV": {"HSE06": 6.49, "DD-r²SCAN": 7.63, "r²SCAN": 5.65}, "growth_of_its_distance_from_the_valence_band_meV_per_GPa": {"HSE06": 13, "DD-r²SCAN": 14, "r²SCAN": 13}, "growth_of_its_distance_from_the_conduction_band_meV_per_GPa": {"HSE06": 38, "DD-r²SCAN": 37, "r²SCAN": 37}}, {"transition": "(0/-1)", "notes": ["These charges' lowest forms are different centres, on unlike sites, along unlike axes or with their parts exchanged. So this level and its shifts hold only if the defect can move from one to the other."], "above_the_valence_band_eV": {"HSE06": 7.43, "DD-r²SCAN": 8.85, "r²SCAN": 6.67}, "growth_of_its_distance_from_the_valence_band_meV_per_GPa": {"HSE06": 23, "DD-r²SCAN": 21, "r²SCAN": 22}, "growth_of_its_distance_from_the_conduction_band_meV_per_GPa": {"HSE06": 28, "DD-r²SCAN": 29, "r²SCAN": 28}}], "agreement_of_the_methods": "Each of the defect's volumes and slopes has 3 methods. Of the 17 that aren't close to zero, they agree on every sign, and their range is a median 6% of the largest size. They agree on the order of the charges' volumes.", "series_in_HSE06": {"hydrostatic_pressure": {"volume_change_%": [-1.5, 0.0, 1.5], "pressure_GPa": [3.99, 0.0, -3.74], "band_gap_eV": [8.369, 8.17, 7.973], "charge_+1": {"change_in_formation_energy_meV": [561, 0, -546], "the_same_at_the_conduction_band_meV": [760, 0, -743], "mean_distance_from_Y_to_its_3_nearest_O_Å": [2.036, 2.045, 2.054], "mean_distance_from_Hf_to_its_6_nearest_O_Å": [2.033, 2.04, 2.047]}, "charge_0": {"change_in_formation_energy_meV": [615, 0, -596], "mean_distance_from_Y_to_its_6_nearest_O_Å": [2.173, 2.182, 2.19], "mean_distance_from_Hf_to_its_6_nearest_O_Å": [2.081, 2.089, 2.098]}, "charge_-1": {"change_in_formation_energy_meV": [700, 0, -688], "mean_distance_from_Hf_to_its_5_nearest_O_Å": [2.055, 2.063, 2.071], "mean_distance_from_Y_to_its_4_nearest_O_Å": [2.128, 2.135, 2.143]}, "(+1/0)_above_the_valence_band_eV": [6.548, 6.494, 6.443], "(0/-1)_between_different_centres_above_the_valence_band_eV": [7.514, 7.429, 7.338]}, "biaxial_strain_on_(0 0 1)": {"strain_%": [-2.0, -1.0, 0.0, 1.0, 2.0], "stress_GPa": [-13.01, -6.29, 0.0, 5.88, 11.37], "volume_change_per_unit_strain": 1.52, "band_gap_eV": [8.594, 8.408, 8.17, 7.843, 7.519], "rise_of_the_valence_top_beyond_its_mean_slope_meV": [222, 88, 0, -2, -6], "charge_+1": {"change_in_formation_energy_meV": [1554, 741, 0, -629, -1237], "the_same_at_the_conduction_band_meV": [1978, 979, 0, -956, -1888], "mean_distance_from_Y_to_its_3_nearest_O_Å": [2.022, 2.033, 2.045, 2.057, 2.069], "mean_distance_from_Hf_to_its_6_nearest_O_Å": [2.023, 2.031, 2.04, 2.049, 2.057]}, "charge_0": {"change_in_formation_energy_meV": [1624, 802, 0, -780, -1540], "mean_distance_from_Y_to_its_6_nearest_O_Å": [2.155, 2.168, 2.182, 2.195, 2.209], "mean_distance_from_Hf_to_its_6_nearest_O_Å": [2.068, 2.079, 2.089, 2.1, 2.11]}, "charge_-1": {"change_in_formation_energy_meV": [1421, 726, 0, -798, -1579], "mean_distance_from_Hf_to_its_5_nearest_O_Å": [2.048, 2.056, 2.063, 2.07, 2.078], "mean_distance_from_Y_to_its_4_nearest_O_Å": [2.111, 2.123, 2.135, 2.147, 2.159]}, "(+1/0)_above_the_valence_band_eV": [6.565, 6.555, 6.494, 6.343, 6.191], "(0/-1)_between_different_centres_above_the_valence_band_eV": [7.226, 7.354, 7.429, 7.412, 7.39]}, "uniaxial_stress_along_[1 0 0]_unless_another_is_named": {"strain_%": [-1.0, 0.0, 1.0], "stress_GPa": [-4.3, 0.0, 4.23], "volume_change_per_unit_strain": 0.53, "band_gap_eV": [8.242, 8.17, 8.053], "rise_of_the_valence_top_beyond_its_mean_slope_meV": [40, 0, 0], "charge_+1": {"change_in_formation_energy_meV": [265, 0, -224], "the_same_at_the_conduction_band_meV": [337, 0, -341], "mean_distance_from_Y_to_its_3_nearest_O_Å": [2.041, 2.045, 2.049], "mean_distance_from_Hf_to_its_6_nearest_O_Å": [2.037, 2.04, 2.043]}, "charge_0": {"change_in_formation_energy_meV": [277, 0, -277], "mean_distance_from_Y_to_its_6_nearest_O_Å": [2.177, 2.182, 2.186], "mean_distance_from_Hf_to_its_6_nearest_O_Å": [2.086, 2.089, 2.093]}, "charge_-1": {"direction": ["[1 0 0]", null, "[0 1 0]"], "change_in_formation_energy_meV": [200, 0, -327], "mean_distance_from_Hf_to_its_5_nearest_O_Å": [2.059, 2.063, 2.067], "mean_distance_from_Y_to_its_4_nearest_O_Å": [2.13, 2.135, 2.141]}, "(+1/0)_above_the_valence_band_eV": [6.506, 6.494, 6.441], "(0/-1)_between_different_centres_above_the_valence_band_eV": [7.352, 7.429, 7.38]}}, "run_times": ["HSE06 relaxation and search for lower states of the perfect supercell, in the DFT code (190 atoms): 35 s on one H200.", "HSE06 relaxation and search for lower states, in the DFT code, 3 runs (190 atoms): 28 to 48 s each on one H100.", "HSE06 relaxations and searches for lower states under strain of the perfect supercell, in the DFT code (190 atoms): 43 s on one H100.", "HSE06 relaxations and searches for lower states under strain of the perfect supercell, in the DFT code, 3 runs (190 atoms): 38 to 74 s each on one H200.", "HSE06 relaxations and searches for lower states under strain, in the DFT code, 3 runs (190 atoms): 164 to 264 s each on one H100.", "DD-r²SCAN relaxation and search for lower states of the perfect supercell, in the DFT code (190 atoms): 36 s on one H200.", "DD-r²SCAN relaxation and search for lower states, in the DFT code, 3 runs (190 atoms): 41 to 69 s each on one H100.", "r²SCAN relaxation and search for lower states of the perfect supercell, in the DFT code (190 atoms): 118 s on 8 vCPUs (AMD EPYC).", "r²SCAN relaxation and search for lower states, in the DFT code, 3 runs (190 atoms): 177 to 496 s each on 8 vCPUs (AMD EPYC 9755)."]}